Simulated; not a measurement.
{"series": "Adsorption of the methylaluminium chlorides on hydroxylated α-Al₂O₃(1-102), with 4.1 terminal OH and 4.1 bridging OH per nm²", "what_changes": "the number of Cl", "about": "These values are gathered from the members' own records, and the series may have further members that aren't given here. A pair of members is compared in the methods that have both. The methods disagree on it if two put it in opposite orders, each by more than any stated margin, and it's otherwise too close to tell if one is within that margin. Signs are counted likewise. A percentage is null where the mean size is within the margin. Agreement between methods doesn't show that they're right.", "quantities": [{"quantity": "adsorption energy, in eV", "methods_and_checks": ["Plane-wave PAW DFT, with one adsorbate in a periodic slab's cell. A learned potential proposed the poses, r²SCAN+rVV10 relaxed the best, and the other functionals took its lowest structure, which they relaxed again on metals and left as it was elsewhere, so another form may be lower in them. Each value is for the lowest structure found in which the adsorbate stays whole, counted from the clean slab and the free adsorbate, and is negative for binding. A member that reacted in every start, or in effect in its lowest structure, is missing. Reactions weren't searched for and no barrier was calculated, so a member with no remark on a lower product may be only metastable too. Members can also differ in their cell, as each one's coverage shows, and unlike surfaces in their slab's thickness and in how fully they're ended."], "members": [{"member": "AlMe3", "note": "0.8 per nm²; Al bonded to the surface's O at 1.90 Å; counted from a metastable form of the clean slab; counted from the monomer, though its vapour can be largely dimers; the search also met a lower product of a reaction, at -2.45 eV in r²SCAN+rVV10; its class is unchecked against measurements", "r²SCAN+rVV10": -1.87, "rev-vdW-DF2": -1.54, "RPBE-D3": -1.58, "HSE06-D3": -1.95, "ωB97M-V": -1.88}, {"member": "AlMe2Cl", "note": "0.8 per nm²; Al bonded to the surface's O at 1.85 Å, hydrogen-bonded; counted from a metastable form of the clean slab; counted from the monomer, though its vapour can be largely dimers; its class is unchecked against measurements", "r²SCAN+rVV10": -2.42, "rev-vdW-DF2": -2.08, "RPBE-D3": -2.04, "HSE06-D3": -2.53, "ωB97M-V": -2.43}, {"member": "AlCl3", "note": "0.8 per nm²; Al bonded to the surface's O at 1.84 Å, hydrogen-bonded, with 1 Al–Cl bond much stretched, with 1 O–H bond of the slab opened; counted from a metastable form of the clean slab; counted from the monomer, though its vapour can be largely dimers; its class is unchecked against measurements; its own record has a doubt", "r²SCAN+rVV10": -3.47, "rev-vdW-DF2": -2.99, "RPBE-D3": -2.83, "HSE06-D3": -3.66, "ωB97M-V": -3.5}], "agreement": {"margin": 0.05, "all methods": {"on_each_member's_sign": {"agree": 3, "disagree": 0}, "on_each_pair's_order": {"agree": 3, "disagree": 0}}, "rev-vdW-DF2 against r²SCAN+rVV10": {"on_each_member's_sign": {"agree": 3, "disagree": 0}, "on_each_pair's_order": {"agree": 3, "disagree": 0}, "mean_difference": 0.383, "mean_absolute_difference_as_percent_of_the_mean_size": 14.8, "mean_absolute_difference_in_changes_between_members_as_percent_of_their_mean_size": 9.4}, "RPBE-D3 against r²SCAN+rVV10": {"on_each_member's_sign": {"agree": 3, "disagree": 0}, "on_each_pair's_order": {"agree": 3, "disagree": 0}, "mean_difference": 0.437, "mean_absolute_difference_as_percent_of_the_mean_size": 16.9, "mean_absolute_difference_in_changes_between_members_as_percent_of_their_mean_size": 21.9}, "HSE06-D3 against r²SCAN+rVV10": {"on_each_member's_sign": {"agree": 3, "disagree": 0}, "on_each_pair's_order": {"agree": 3, "disagree": 0}, "mean_difference": -0.127, "mean_absolute_difference_as_percent_of_the_mean_size": 4.9, "mean_absolute_difference_in_changes_between_members_as_percent_of_their_mean_size": 6.9}, "ωB97M-V against r²SCAN+rVV10": {"on_each_member's_sign": {"agree": 3, "disagree": 0}, "on_each_pair's_order": {"agree": 3, "disagree": 0}, "mean_difference": -0.0167, "mean_absolute_difference_as_percent_of_the_mean_size": 0.6, "mean_absolute_difference_in_changes_between_members_as_percent_of_their_mean_size": 1.3}}}]}